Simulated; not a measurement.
{"series": "On MgCl₂(10-14), one Mg atom takes one NMe₃ after another", "what_changes": "their number", "about": "These values are gathered from the members' own records, and the series may have further members that aren't given here. A pair of members is compared in the methods that have both. The methods disagree on it if two put it in opposite orders, each by more than any stated margin, and it's otherwise too close to tell if one is within that margin. Signs are counted likewise. A percentage is null where the mean size is within the margin. Agreement between methods doesn't show that they're right.", "quantities": [{"quantity": "the energy to take up the last ligand, in eV", "methods_and_checks": ["A model of a step in thermal atomic layer etching. Materials and reagents are varied systematically, so this pair needn't be a known or workable etch. Each value is the energy of its equation's right side less the left, so a large positive one is a very unfavourable step. What isn't in square brackets is a gas. Each gas is the one written molecule, though some would condense or form dimers, as those of Al and Ga do strongly. Plane-wave PAW DFT, with no zero-point terms. Learned potentials proposed the structures, r²SCAN+rVV10 converged them, and any other method is a single point on those. RPBE has no dispersion term, so can put a state that dispersion binds, as it does a large adsorbed molecule, far too high. This sort of step hasn't been checked against measurements on surfaces. With two or more ligands on the atom, one search alone can miss a far lower form. "], "members": [{"member": "1", "note": "[surface] + NMe₃ → [Mg with 1 NMe₃]. NMe₃ is trimethylamine.", "r²SCAN+rVV10": -1.13, "HSE06-D3(BJ)": -1.12, "rev-vdW-DF2": -1.03, "RPBE": -0.35, "ωB97M-V": -1.21}, {"member": "2", "note": "[Mg with 1 NMe₃] + NMe₃ → [Mg with 2 NMe₃]. With 2 NMe₃, 1 of the surface's own Cl has gone to a new site, and that state's energy includes this, on which the methods can differ much. NMe₃ is trimethylamine. By a learned potential, the surface with 2 NMe₃ on its Mg atom is metastable by about 0.7 eV.", "r²SCAN+rVV10": -0.21, "HSE06-D3(BJ)": -0.2, "rev-vdW-DF2": -0.16, "RPBE": 0.69, "ωB97M-V": -0.3}], "agreement": {"margin": 0.03, "all methods but RPBE": {"on_each_member's_sign": {"agree": 2, "disagree": 0}, "on_each_pair's_order": {"agree": 1, "disagree": 0}}, "all methods": {"on_each_member's_sign": {"agree": 1, "disagree": 1}, "on_each_pair's_order": {"agree": 1, "disagree": 0}}, "HSE06-D3(BJ) against r²SCAN+rVV10": {"on_each_member's_sign": {"agree": 2, "disagree": 0}, "on_each_pair's_order": {"agree": 1, "disagree": 0}, "mean_difference": 0.01, "mean_absolute_difference_as_percent_of_the_mean_size": 1.5, "mean_absolute_difference_in_changes_between_members_as_percent_of_their_mean_size": 0.0}, "rev-vdW-DF2 against r²SCAN+rVV10": {"on_each_member's_sign": {"agree": 2, "disagree": 0}, "on_each_pair's_order": {"agree": 1, "disagree": 0}, "mean_difference": 0.075, "mean_absolute_difference_as_percent_of_the_mean_size": 11.2, "mean_absolute_difference_in_changes_between_members_as_percent_of_their_mean_size": 5.4}, "ωB97M-V against r²SCAN+rVV10": {"on_each_member's_sign": {"agree": 2, "disagree": 0}, "on_each_pair's_order": {"agree": 1, "disagree": 0}, "mean_difference": -0.085, "mean_absolute_difference_as_percent_of_the_mean_size": 12.7, "mean_absolute_difference_in_changes_between_members_as_percent_of_their_mean_size": 1.1}, "RPBE against r²SCAN+rVV10": {"on_each_member's_sign": {"agree": 1, "disagree": 1}, "on_each_pair's_order": {"agree": 1, "disagree": 0}, "mean_difference": 0.84, "mean_absolute_difference_as_percent_of_the_mean_size": 125.4, "mean_absolute_difference_in_changes_between_members_as_percent_of_their_mean_size": 13.0}}}, {"quantity": "the energy for the atom to leave with its ligands, in eV", "methods_and_checks": ["A model of a step in thermal atomic layer etching. Materials and reagents are varied systematically, so this pair needn't be a known or workable etch. Each value is the energy of its equation's right side less the left, so a large positive one is a very unfavourable step. What isn't in square brackets is a gas. Each gas is the one written molecule, though some would condense or form dimers, as those of Al and Ga do strongly. Plane-wave PAW DFT, with no zero-point terms. Learned potentials proposed the structures, r²SCAN+rVV10 converged them, and any other method is a single point on those. RPBE has no dispersion term, so can put a state that dispersion binds, as it does a large adsorbed molecule, far too high. This sort of step hasn't been checked against measurements on surfaces. With two or more ligands on the atom, one search alone can miss a far lower form. "], "members": [{"member": "1", "note": "[Mg with 1 NMe₃] → [vacancy] + MgCl₂(NMe₃).", "r²SCAN+rVV10": 3.1, "HSE06-D3(BJ)": 3.21, "rev-vdW-DF2": 2.82, "RPBE": 1.36, "ωB97M-V": 3.2}, {"member": "2", "note": "[Mg with 2 NMe₃] → [vacancy] + MgCl₂(NMe₃)₂. With 2 NMe₃, 1 of the surface's own Cl has gone to a new site, and that state's energy includes this, on which the methods can differ much. By a learned potential, the surface with 2 NMe₃ on its Mg atom is metastable by about 0.7 eV.", "r²SCAN+rVV10": 2.04, "HSE06-D3(BJ)": 2.18, "rev-vdW-DF2": 1.85, "RPBE": 0.0, "ωB97M-V": 2.22}], "agreement": {"margin": 0.03, "all methods but RPBE": {"on_each_member's_sign": {"agree": 2, "disagree": 0}, "on_each_pair's_order": {"agree": 1, "disagree": 0}}, "all methods": {"on_each_member's_sign": {"agree": 1, "disagree": 0, "too_close_to_tell": 1}, "on_each_pair's_order": {"agree": 1, "disagree": 0}}, "HSE06-D3(BJ) against r²SCAN+rVV10": {"on_each_member's_sign": {"agree": 2, "disagree": 0}, "on_each_pair's_order": {"agree": 1, "disagree": 0}, "mean_difference": 0.125, "mean_absolute_difference_as_percent_of_the_mean_size": 4.9, "mean_absolute_difference_in_changes_between_members_as_percent_of_their_mean_size": 2.8}, "rev-vdW-DF2 against r²SCAN+rVV10": {"on_each_member's_sign": {"agree": 2, "disagree": 0}, "on_each_pair's_order": {"agree": 1, "disagree": 0}, "mean_difference": -0.235, "mean_absolute_difference_as_percent_of_the_mean_size": 9.1, "mean_absolute_difference_in_changes_between_members_as_percent_of_their_mean_size": 8.5}, "ωB97M-V against r²SCAN+rVV10": {"on_each_member's_sign": {"agree": 2, "disagree": 0}, "on_each_pair's_order": {"agree": 1, "disagree": 0}, "mean_difference": 0.14, "mean_absolute_difference_as_percent_of_the_mean_size": 5.4, "mean_absolute_difference_in_changes_between_members_as_percent_of_their_mean_size": 7.5}, "RPBE against r²SCAN+rVV10": {"on_each_member's_sign": {"agree": 1, "disagree": 0, "too_close_to_tell": 1}, "on_each_pair's_order": {"agree": 1, "disagree": 0}, "mean_difference": -1.89, "mean_absolute_difference_as_percent_of_the_mean_size": 73.5, "mean_absolute_difference_in_changes_between_members_as_percent_of_their_mean_size": 28.3}}}, {"quantity": "the energy of the whole removal from this site, in eV", "methods_and_checks": ["A model of a step in thermal atomic layer etching. Materials and reagents are varied systematically, so this pair needn't be a known or workable etch. Each value is the energy of its equation's right side less the left, so a large positive one is a very unfavourable step. What isn't in square brackets is a gas. Each gas is the one written molecule, though some would condense or form dimers, as those of Al and Ga do strongly. Plane-wave PAW DFT, with no zero-point terms. Learned potentials proposed the structures, r²SCAN+rVV10 converged them, and any other method is a single point on those. RPBE has no dispersion term, so can put a state that dispersion binds, as it does a large adsorbed molecule, far too high. This sort of step hasn't been checked against measurements on surfaces. With two or more ligands on the atom, one search alone can miss a far lower form. "], "members": [{"member": "1", "note": "[surface] + NMe₃ → [vacancy] + MgCl₂(NMe₃).", "r²SCAN+rVV10": 1.97, "HSE06-D3(BJ)": 2.09, "rev-vdW-DF2": 1.79, "RPBE": 1.01, "ωB97M-V": 2.0}, {"member": "2", "note": "[surface] + 2 NMe₃ → [vacancy] + MgCl₂(NMe₃)₂.", "r²SCAN+rVV10": 0.7, "HSE06-D3(BJ)": 0.86, "rev-vdW-DF2": 0.65, "RPBE": 0.34, "ωB97M-V": 0.72}], "agreement": {"margin": 0.03, "all methods but RPBE": {"on_each_member's_sign": {"agree": 2, "disagree": 0}, "on_each_pair's_order": {"agree": 1, "disagree": 0}}, "all methods": {"on_each_member's_sign": {"agree": 2, "disagree": 0}, "on_each_pair's_order": {"agree": 1, "disagree": 0}}, "HSE06-D3(BJ) against r²SCAN+rVV10": {"on_each_member's_sign": {"agree": 2, "disagree": 0}, "on_each_pair's_order": {"agree": 1, "disagree": 0}, "mean_difference": 0.14, "mean_absolute_difference_as_percent_of_the_mean_size": 10.5, "mean_absolute_difference_in_changes_between_members_as_percent_of_their_mean_size": 3.1}, "rev-vdW-DF2 against r²SCAN+rVV10": {"on_each_member's_sign": {"agree": 2, "disagree": 0}, "on_each_pair's_order": {"agree": 1, "disagree": 0}, "mean_difference": -0.115, "mean_absolute_difference_as_percent_of_the_mean_size": 8.6, "mean_absolute_difference_in_changes_between_members_as_percent_of_their_mean_size": 10.2}, "ωB97M-V against r²SCAN+rVV10": {"on_each_member's_sign": {"agree": 2, "disagree": 0}, "on_each_pair's_order": {"agree": 1, "disagree": 0}, "mean_difference": 0.025, "mean_absolute_difference_as_percent_of_the_mean_size": 1.9, "mean_absolute_difference_in_changes_between_members_as_percent_of_their_mean_size": 0.8}, "RPBE against r²SCAN+rVV10": {"on_each_member's_sign": {"agree": 2, "disagree": 0}, "on_each_pair's_order": {"agree": 1, "disagree": 0}, "mean_difference": -0.66, "mean_absolute_difference_as_percent_of_the_mean_size": 49.4, "mean_absolute_difference_in_changes_between_members_as_percent_of_their_mean_size": 47.2}}}, {"quantity": "the energy of the whole removal from the bulk crystal, in eV", "methods_and_checks": ["A model of a step in thermal atomic layer etching. Materials and reagents are varied systematically, so this pair needn't be a known or workable etch. Each value is the energy of its equation's right side less the left, so a large positive one is a very unfavourable step. What isn't in square brackets is a gas. Each gas is the one written molecule, though some would condense or form dimers, as those of Al and Ga do strongly. Plane-wave PAW DFT, with no zero-point terms. Learned potentials proposed the structures, r²SCAN+rVV10 converged them, and any other method is a single point on those. RPBE has no dispersion term, so can put a state that dispersion binds, as it does a large adsorbed molecule, far too high. This sort of step hasn't been checked against measurements on surfaces. With two or more ligands on the atom, one search alone can miss a far lower form. "], "members": [{"member": "1", "note": "[Mg's share of the crystal] + NMe₃ → MgCl₂(NMe₃).", "r²SCAN+rVV10": 1.29, "HSE06-D3(BJ)": 1.4, "rev-vdW-DF2": 1.14, "RPBE": 0.55, "ωB97M-V": 1.31}, {"member": "2", "note": "[Mg's share of the crystal] + 2 NMe₃ → MgCl₂(NMe₃)₂.", "r²SCAN+rVV10": 0.02, "HSE06-D3(BJ)": 0.16, "rev-vdW-DF2": 0.0, "RPBE": -0.11, "ωB97M-V": 0.03}], "agreement": {"margin": 0.03, "all methods but RPBE": {"on_each_member's_sign": {"agree": 1, "disagree": 0, "too_close_to_tell": 1}, "on_each_pair's_order": {"agree": 1, "disagree": 0}}, "all methods": {"on_each_member's_sign": {"agree": 1, "disagree": 1}, "on_each_pair's_order": {"agree": 1, "disagree": 0}}, "HSE06-D3(BJ) against r²SCAN+rVV10": {"on_each_member's_sign": {"agree": 1, "disagree": 0, "too_close_to_tell": 1}, "on_each_pair's_order": {"agree": 1, "disagree": 0}, "mean_difference": 0.125, "mean_absolute_difference_as_percent_of_the_mean_size": 19.1, "mean_absolute_difference_in_changes_between_members_as_percent_of_their_mean_size": 2.4}, "rev-vdW-DF2 against r²SCAN+rVV10": {"on_each_member's_sign": {"agree": 1, "disagree": 0, "too_close_to_tell": 1}, "on_each_pair's_order": {"agree": 1, "disagree": 0}, "mean_difference": -0.085, "mean_absolute_difference_as_percent_of_the_mean_size": 13.0, "mean_absolute_difference_in_changes_between_members_as_percent_of_their_mean_size": 10.2}, "ωB97M-V against r²SCAN+rVV10": {"on_each_member's_sign": {"agree": 1, "disagree": 0, "too_close_to_tell": 1}, "on_each_pair's_order": {"agree": 1, "disagree": 0}, "mean_difference": 0.015, "mean_absolute_difference_as_percent_of_the_mean_size": 2.3, "mean_absolute_difference_in_changes_between_members_as_percent_of_their_mean_size": 0.8}, "RPBE against r²SCAN+rVV10": {"on_each_member's_sign": {"agree": 1, "disagree": 0, "too_close_to_tell": 1}, "on_each_pair's_order": {"agree": 1, "disagree": 0}, "mean_difference": -0.435, "mean_absolute_difference_as_percent_of_the_mean_size": 66.4, "mean_absolute_difference_in_changes_between_members_as_percent_of_their_mean_size": 48.0}}}]}